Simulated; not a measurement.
{"formula": "Y10Ge3As3", "space_group": "P-62m", "property": "orbital make-up of the electronic states", "method": {"name": "r²SCAN, with Löwdin's projections of the states", "program": "our DFT code", "known_error": "In our tests on 61 crystals, our DFT code and VASP agreed within 0.05 eV on a centre and 1 point on a share nine times in ten, but another choice of orbitals often changes a share by 10 to 60% of itself, and typically moves a centre by 0.1 eV, or by 0.3 for an early metal's d and 0.7 for a metal's p."}, "notes": ["Our DFT code projects the states on free atoms' orbitals, made orthogonal by Löwdin's method, and our own script averages over energy, so counts and shares are approximate.", "A shell's centre is the mean energy of the middle 80% of its filled states, over all its element's atoms, and its marks are the means around their 10% and 90% points. Its count includes its share of the bonds, so a formally empty shell has one too.", "Energies are from the Fermi level, and states are counted down to −17 eV. A shell may have gaps between its marks, so its centre is a mean and needn't be a level. Weight in a distant band can pull a mark far out, and the centre too.", "Densities of states are of both spins, and are converged to about 5%, except beside narrow peaks and in dips. Those at the Fermi level are averaged over about 0.1 eV, so beside a steep edge they take in its tail.", "The rest of the states lies in shells that aren't named, such as most elements' outer s, or in no orbital, as between the atoms. Most metals' empty p shells aren't projected on, so their neighbours' counts and shares take in part of that weight.", "The d shell of Y is wide enough to take in part of the neighbours' states, so its weight in the filled states and at the Fermi level can be too high."], "values": {"filled_shells": {"Y 4d": {"electrons_per_atom": 2.1, "centre_eV": -2.07, "lower_mark_eV": null, "upper_mark_eV": -0.3}, "Ge 4s": {"electrons_per_atom": 1.4, "centre_eV": -8.59, "lower_mark_eV": -8.9, "upper_mark_eV": -7.3}, "Ge 4p": {"electrons_per_atom": 3.2, "centre_eV": -2.29, "lower_mark_eV": -4.0, "upper_mark_eV": -1.5}, "As 4s": {"electrons_per_atom": 1.5, "centre_eV": -11.45, "lower_mark_eV": -11.7, "upper_mark_eV": -10.4}, "As 4p": {"electrons_per_atom": 3.8, "centre_eV": -3.5, "lower_mark_eV": -4.5, "upper_mark_eV": -2.0}}, "states_at_the_fermi_level_per_eV_per_atom": 0.57, "mean_states_per_eV_per_atom_in_ranges_from_the_fermi_level": {"−1.5 to 0 eV": 0.39, "−0.3 to 0 eV": 0.51, "0 to 0.3 eV": 0.79, "0 to 1.5 eV": 0.78}, "shares_at_the_fermi_level_percent": {"Y 4d": 90, "Ge 4p": 3, "As 4p": 2, "the rest": 6}, "states_at_the_fermi_level_per_eV_per_atom_of_its_element": {"Y 4d": 0.81, "Ge 4s": 0.005, "Ge 4p": 0.078, "As 4s": 0.005, "As 4p": 0.055}}, "structure": {"cell": {"a": 8.493, "c": 6.296}, "sites": [["Y", "3f", 0.2459, 0, 0], ["Y", "3g", 0.7535, 0, 0.5], ["Y", "4h", "1/3", "2/3", 0.2506], ["Ge", "3f", 0.6101, 0, 0], ["As", "3g", 0.3874, 0, 0.5]], "relaxed_in": "r²SCAN", "starting_structure": "a guess, made by putting other elements into a structure that a learned potential had relaxed, and scaling its cell"}, "ground_state": {"method": "r²SCAN", "program": "our DFT code", "energy_above_hull_meV_per_atom": 49, "magnetic_order": "none"}, "notes_on_the_results": {"notes": ["Part of Y 4d lies far down, among the s bands, which pull its lower mark down to −6.6 eV, so that isn't given as a value.", "Within 1.5 eV of the Fermi level the density of states, per eV and atom and averaged over about 0.1 eV, is highest (1.08) at +1.15 eV. Within 1.5 eV of the Fermi level it is lowest (0.040) at −1.20 eV."]}, "run_times": {"this_property": ["Our DFT code, r²SCAN single point with density of states (16 atoms, 150 k-points, 891-point k-mesh for the density of states): 1.7 min on 16 vCPUs (Intel Xeon)."]}}